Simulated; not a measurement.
{"formula": "Ba2Al6O11", "space_group": "Pnnm", "property": "effective masses", "method": {"name": "r²SCAN without spin–orbit coupling or phonons, as the bare bands' conductivity masses, averaged over each edge's carriers at 300 K", "program": "The DFT code and BoltzTraP2 26.3.1", "known_error": "We have no test on bands as narrow as its holes', whose masses depend strongly on the functional, and whose real carriers often hop as small polarons, while in our tests the electrons' masses of 12 semiconductors were 8% off HSE06's."}, "notes": ["A carrier's mass is the harmonic mean over directions.", "The distance to the next band is the least at one k-point, among the states within 0.1 eV of the edge.", "A density-of-states mass gives the effective density of states at 300 K, and can lie under the conductivity mass where a band isn't parabolic.", "Values are capped at 50 mₑ. A heavier mass is only rough, and the interpolation's noise can make it far too light.", "Coordinates of k are in the reciprocal axes of the conventional cell.", "The remaining notes are on the crystal's structure and ground state.", "The gap in r²SCAN is typically 20 to 30% too narrow, by our tests."], "structure": {"cell": {"a": 4.923, "b": 22.766, "c": 8.483}, "sites": [["Ba", "4g", 0.0305, 0.1558, 0], ["Ba", "4g", 0.3936, 0.6386, 0], ["Al", "2a", 0, 0, 0], ["Al", "2c", 0, 0.5, 0], ["Al", "4e", 0, 0, 0.3327], ["Al", "8h", 0.011, 0.4274, 0.3194], ["Al", "8h", 0.1129, 0.2869, 0.2039], ["O", "4g", 0.0649, 0.2953, 0], ["O", "4g", 0.3274, 0.4579, 0], ["O", "4g", 0.3338, 0.0565, 0], ["O", "8h", 0.011, 0.3501, 0.3058], ["O", "8h", 0.0365, 0.7792, 0.2644], ["O", "8h", 0.1519, 0.9538, 0.1626], ["O", "8h", 0.1763, 0.5461, 0.1601]], "relaxed_in": "r²SCAN", "starting_structure": "a guess, made by putting other elements into another crystal's structure, and relaxing or resizing it with learned potentials"}, "values": {"electron_mass_mₑ": 0.43, "electron_masses_by_direction_mₑ": {"along c": 0.41, "along a": 0.42, "along b": 0.47}, "electron_density_of_states_mass_mₑ": 0.43, "effective_density_of_conduction_states_at_300_K_per_cm3": 7.1e+18, "conduction_bottom_at": "Γ", "distance_to_the_next_conduction_band_eV": 0.13, "hole_mass_mₑ": 27, "hole_masses_by_direction_mₑ": {"along a": 11, "along c": 45, "along b": "over 50"}, "hole_density_of_states_mass_mₑ": 12, "effective_density_of_valence_states_at_300_K_per_cm3": 1e+21, "valence_top_at": "zone-boundary point k = (0, 0, 0.5)", "distance_to_the_next_valence_band_eV": 0.0}, "ground_state": {"method": "r²SCAN", "program": "dft", "energy_above_hull_meV_per_atom": 0, "magnetic_order": "none"}, "notes_on_the_results": {"notes": ["Holes, whose edge lies at the zone-boundary point k = (0, 0, 0.5): 11.3 mₑ along a, 45.1 along c and 11000 along b, with a harmonic mean of 27.2. Their density-of-states mass, with all bands and valleys, is 11.9 mₑ. Two bands meet at the edge."]}, "run_times": {"this_property": ["r²SCAN single point with band energies, 6 runs (76 atoms, 15 k-points): from 35 s (bands at 20 k-points) to 3.9 min (bands at 320 k-points) on 16 vCPUs (AMD EPYC), summing to 12 min.", "BoltzTraP2, band interpolation and Boltzmann transport (76 atoms, 10 bands, 232 irreducible k-points): 4 s on 4 vCPUs (Intel Xeon).", "Together these used 3.1 vCPU-hours."]}}